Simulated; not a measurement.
{"formula": "Mn4Ni4GeSi3", "space_group": "Pm", "property": "orbital make-up of the electronic states", "method": {"name": "r²SCAN, with Löwdin's projections of the states", "program": "our DFT code", "known_error": "In our tests on 61 crystals, our DFT code and VASP agreed within 0.05 eV on a centre and 1 point on a share nine times in ten, but another choice of orbitals often changes a share by 10 to 60% of itself, and typically moves a centre by 0.1 eV, or by 0.3 for an early metal's d and 0.7 for a metal's p."}, "notes": ["Our DFT code projects the states on free atoms' orbitals, made orthogonal by Löwdin's method, and our own script averages over energy, so counts and shares are approximate.", "A shell's centre is the mean energy of the middle 80% of its filled states, over all its element's atoms, and its marks are the means around their 10% and 90% points. Its count includes its share of the bonds, so a formally empty shell has one too.", "Energies are from the Fermi level, and states are counted down to −12 eV, or −17 for Ge 4s, Ge 4p and Si 3p. A shell may have gaps between its marks, so its centre is a mean and needn't be a level. Weight in a distant band can pull a mark far out, and the centre too.", "Densities of states are of both spins, and are converged to about 5%, except beside narrow peaks and in dips. Those at the Fermi level are averaged over about 0.1 eV, so beside a steep edge they take in its tail.", "The rest of the states lies in shells that aren't named, such as most elements' outer s, or in no orbital, as between the atoms. Most metals' empty p shells aren't projected on, so their neighbours' counts and shares take in part of that weight.", "The remaining notes are on the crystal's structure and ground state.", "r²SCAN can give a metal moments that are too large, or that the real one lacks, and can choose the wrong order.", "r²SCAN's large moments on Mn made several metals' volumes over 5% too large in our tests."], "values": {"filled_shells": {"Mn 3d": {"electrons_per_atom": 5.8, "centre_eV": -2.79, "lower_mark_eV": -4.9, "upper_mark_eV": -1.0}, "Ni 3d": {"electrons_per_atom": 8.9, "centre_eV": -2.61, "lower_mark_eV": -4.5, "upper_mark_eV": -1.2}, "Ge 4s": {"electrons_per_atom": 1.5, "centre_eV": -9.92, "lower_mark_eV": -11.6, "upper_mark_eV": -5.1}, "Ge 4p": {"electrons_per_atom": 3.3, "centre_eV": -4.22, "lower_mark_eV": -6.8, "upper_mark_eV": -1.2}, "Si 3p": {"electrons_per_atom": 3.3, "centre_eV": -4.35, "lower_mark_eV": -6.7, "upper_mark_eV": -1.3}}, "states_at_the_fermi_level_per_eV_per_atom": 0.29, "mean_states_per_eV_per_atom_in_ranges_from_the_fermi_level": {"−1.5 to 0 eV": 0.61, "−0.3 to 0 eV": 0.39, "0 to 0.3 eV": 0.19, "0 to 1.5 eV": 0.53}, "shares_at_the_fermi_level_percent": {"Mn 3d": 46, "Ni 3d": 25, "Si 3p": 14, "Ge 4p": 5, "Ge 4s": 1, "the rest": 9}, "states_at_the_fermi_level_per_eV_per_atom_of_its_element": {"Mn 3d": 0.41, "Ni 3d": 0.22, "Ge 4s": 0.023, "Ge 4p": 0.17, "Si 3p": 0.17}}, "structure": {"cell": {"a": 5.989, "b": 3.556, "c": 6.903, "beta": 90.27}, "sites": [["Mn", "1a", 0, 0, 0], ["Mn", "1a", 0.4963, 0, 0.1529], ["Mn", "1b", 0.064, 0.5, 0.6497], ["Mn", "1b", 0.5504, 0.5, 0.4909], ["Ni", "1a", 0.3778, 0, 0.764], ["Ni", "1a", 0.888, 0, 0.3774], ["Ni", "1b", 0.1674, 0.5, 0.2625], ["Ni", "1b", 0.6619, 0.5, 0.8913], ["Ge", "1a", 0.7659, 0, 0.6938], ["Si", "1a", 0.2627, 0, 0.4505], ["Si", "1b", 0.2888, 0.5, 0.9538], ["Si", "1b", 0.7885, 0.5, 0.1959]], "relaxed_in": "r²SCAN", "starting_structure": "a guess, made by putting other elements into another crystal's structure, and relaxing or resizing it with learned potentials"}, "ground_state": {"method": "r²SCAN", "program": "our DFT code", "energy_above_hull_meV_per_atom": 6, "magnetic_order": "ferromagnetic"}, "notes_on_the_results": {"notes": ["Within 1.5 eV of the Fermi level the density of states, per eV and atom and averaged over about 0.1 eV, is highest (1.11) at the lower end of that range. Within 1.5 eV of the Fermi level it is lowest (0.17) at +0.20 eV."]}, "run_times": {"this_property": ["Our DFT code, r²SCAN single point with density of states (12 atoms, 300 k-points, 1,980-point k-mesh for the density of states, spin-polarised): 4.2 min on 16 vCPUs (AMD EPYC)."]}}